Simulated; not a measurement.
{"series": "O replaced by 2 F, on bare amorphous InGaZnO₄", "what_changes": "the coverage", "about": "These values are gathered from the members' own records, and the series may have further members that aren't given here. A pair of members is compared in the methods that have both. The methods disagree on it if two put it in opposite orders, each by more than any stated margin, and it's otherwise too close to tell if one is within that margin. Signs are counted likewise. A percentage is null where the mean size is within the margin. Agreement between methods doesn't show that they're right.", "quantities": [{"quantity": "the mean energy of O(surface) + 2 HF(g) → 2 F(surface) + H₂O(g), in eV", "methods_and_checks": ["r²SCAN+rVV10, on the lowest structures that a search on learned potentials and DFT's relaxations found. A mean or a change counts from the starting surface. RPBE, rev-vdW-DF2 and HSE06 are single points on the r²SCAN+rVV10 structures and lattice, and of those only rev-vdW-DF2 has dispersion. The cell keeps the untreated lattice, so a modified layer can be strained. Energies have no zero-point, thermal or spin–orbit terms, and none is a barrier. These values haven't been checked against measurements."], "members": [{"member": "0.9 per nm²", "note": "Back bonds broken in the cell, besides those of the atoms that were exchanged: 0. Added atoms that lie beneath a neighbour: 1.", "r²SCAN+rVV10": -2.19, "RPBE": -1.17, "rev-vdW-DF2": -1.75, "HSE06": -1.67}, {"member": "1.7 per nm²", "note": "Back bonds broken in the cell, besides those of the atoms that were exchanged: 0. Added atoms that lie beneath a neighbour: 1.", "r²SCAN+rVV10": -2.13, "RPBE": -1.41, "rev-vdW-DF2": -1.76, "HSE06": -1.82}, {"member": "3.4 per nm²", "note": "Back bonds broken in the cell, besides those of the atoms that were exchanged: 4. Added atoms that lie beneath a neighbour: 1. Atoms other than H, N, O, S and halogens that lie over 1.2 Å from the starting places that they best match: 1 Zn (up to 1.3 Å). New bonds among the surface's own atoms: 3 In–O, 2 Ga–O and 2 Zn–O.", "r²SCAN+rVV10": -2.07, "RPBE": -1.42, "rev-vdW-DF2": -1.72, "HSE06": -1.75}, {"member": "6.0 per nm²", "note": "Back bonds broken in the cell, besides those of the atoms that were exchanged: 0. Added atoms that lie beneath a neighbour: 4. New bonds among the surface's own atoms: 1 Zn–O.", "r²SCAN+rVV10": -1.9, "RPBE": -1.21, "rev-vdW-DF2": -1.53, "HSE06": -1.58}, {"member": "7.7 per nm²", "note": "Back bonds broken in the cell, besides those of the atoms that were exchanged: 1. Added atoms that lie beneath a neighbour: 7. Atoms other than H, N, O, S and halogens that lie over 1.2 Å from the starting places that they best match: 1 Ga (up to 1.5 Å). New bonds among the surface's own atoms: 1 In–O, 1 Zn–O and 2 Ga–O.", "r²SCAN+rVV10": -1.81, "RPBE": -1.16, "rev-vdW-DF2": -1.46, "HSE06": -1.51}], "agreement": {"margin": 0.03, "all methods": {"on_each_member's_sign": {"agree": 5, "disagree": 0}, "on_each_pair's_order": {"agree": 5, "disagree": 3, "too_close_to_tell": 2}}, "RPBE against r²SCAN+rVV10": {"on_each_member's_sign": {"agree": 5, "disagree": 0}, "on_each_pair's_order": {"agree": 5, "disagree": 3, "too_close_to_tell": 2}, "mean_difference": 0.746, "mean_absolute_difference_as_percent_of_the_mean_size": 36.9, "mean_absolute_difference_in_changes_between_members_as_percent_of_their_mean_size": 81.8}, "rev-vdW-DF2 against r²SCAN+rVV10": {"on_each_member's_sign": {"agree": 5, "disagree": 0}, "on_each_pair's_order": {"agree": 8, "disagree": 0, "too_close_to_tell": 2}, "mean_difference": 0.376, "mean_absolute_difference_as_percent_of_the_mean_size": 18.6, "mean_absolute_difference_in_changes_between_members_as_percent_of_their_mean_size": 20.2}, "HSE06 against r²SCAN+rVV10": {"on_each_member's_sign": {"agree": 5, "disagree": 0}, "on_each_pair's_order": {"agree": 8, "disagree": 2}, "mean_difference": 0.354, "mean_absolute_difference_as_percent_of_the_mean_size": 17.5, "mean_absolute_difference_in_changes_between_members_as_percent_of_their_mean_size": 45.5}}}, {"quantity": "the rise of the vacuum level over the slab's inside, in eV", "methods_and_checks": ["r²SCAN+rVV10, on the lowest structures that a search on learned potentials and DFT's relaxations found. A mean or a change counts from the starting surface. RPBE, rev-vdW-DF2 and HSE06 are single points on the r²SCAN+rVV10 structures and lattice, and of those only rev-vdW-DF2 has dispersion. The cell keeps the untreated lattice, so a modified layer can be strained. Energies have no zero-point, thermal or spin–orbit terms, and none is a barrier. These values haven't been checked against measurements. A rebuilt layer's shift of levels depends on the structure that its search ended in, which all the methods share. In 76 such layers a second search moved it by a mean 22% (0.24 eV) in r²SCAN+rVV10, and by up to 2 eV, with a change of sign. It moved 78 plain overlayers' shifts by a mean 4%, and seven of those by 0.05 to 0.5 eV."], "members": [{"member": "0.9 per nm²", "r²SCAN+rVV10": -0.39, "RPBE": -0.36, "rev-vdW-DF2": -0.34, "HSE06": -0.43}, {"member": "1.7 per nm²", "r²SCAN+rVV10": 0.17, "RPBE": 0.19, "rev-vdW-DF2": 0.2, "HSE06": 0.15}, {"member": "3.4 per nm²", "r²SCAN+rVV10": 0.66, "RPBE": 0.67, "rev-vdW-DF2": 0.67, "HSE06": 0.69}, {"member": "6.0 per nm²", "r²SCAN+rVV10": 0.29, "RPBE": 0.32, "rev-vdW-DF2": 0.33, "HSE06": 0.3}, {"member": "7.7 per nm²", "r²SCAN+rVV10": 1.25, "RPBE": 1.21, "rev-vdW-DF2": 1.2, "HSE06": 1.32}], "agreement": {"margin": 0.03, "all methods": {"on_each_member's_sign": {"agree": 5, "disagree": 0}, "on_each_pair's_order": {"agree": 10, "disagree": 0}}, "RPBE against r²SCAN+rVV10": {"on_each_member's_sign": {"agree": 5, "disagree": 0}, "on_each_pair's_order": {"agree": 10, "disagree": 0}, "mean_difference": 0.01, "mean_absolute_difference_as_percent_of_the_mean_size": 4.7, "mean_absolute_difference_in_changes_between_members_as_percent_of_their_mean_size": 4.2}, "rev-vdW-DF2 against r²SCAN+rVV10": {"on_each_member's_sign": {"agree": 5, "disagree": 0}, "on_each_pair's_order": {"agree": 10, "disagree": 0}, "mean_difference": 0.016, "mean_absolute_difference_as_percent_of_the_mean_size": 6.5, "mean_absolute_difference_in_changes_between_members_as_percent_of_their_mean_size": 6.1}, "HSE06 against r²SCAN+rVV10": {"on_each_member's_sign": {"agree": 5, "disagree": 0}, "on_each_pair's_order": {"agree": 10, "disagree": 0}, "mean_difference": 0.01, "mean_absolute_difference_as_percent_of_the_mean_size": 6.2, "mean_absolute_difference_in_changes_between_members_as_percent_of_their_mean_size": 7.2}}}, {"quantity": "the energy to take off ZnF₂(g), in eV", "methods_and_checks": ["r²SCAN+rVV10. Each value is one local removal from the lowest structure that a search found, with ligands from within 5 Å. What stays behind was only relaxed, so a value is an upper bound, and can jump by several eV between members with the atom that was within reach and how well its hole heals. All the methods share those structures, so their agreement doesn't make such a jump a trend in etching. None has been checked against a measurement. RPBE, rev-vdW-DF2 and HSE06 are single points on the r²SCAN+rVV10 structures and lattice, and of those only rev-vdW-DF2 has dispersion. The cell keeps the untreated lattice, so a modified layer can be strained. Energies have no zero-point, thermal or spin–orbit terms, and none is a barrier."], "members": [{"member": "0.9 per nm²", "note": "Bonds cut: 3 Zn–O, 2 In–F, 1 Zn–F and 2 Ga–F. It had none of its 2 ligands, and took 2 from other atoms. With the rest in its lowest known form it would be 4.89 eV in r²SCAN+rVV10.", "r²SCAN+rVV10": 5.08, "RPBE": 2.94, "rev-vdW-DF2": 4.16, "HSE06": 4.22}, {"member": "1.7 per nm²", "note": "Bonds cut: 3 Zn–O, 1 In–F, 1 Zn–F and 2 Ga–F. It had none of its 2 ligands, and took 2 from other atoms.", "r²SCAN+rVV10": 4.23, "RPBE": 2.42, "rev-vdW-DF2": 3.49, "HSE06": 3.5}, {"member": "3.4 per nm²", "note": "Bonds cut: 3 Zn–O, 1 Zn–F and 1 In–F. It had 2 of its 2 ligands already. With the rest in its lowest known form it would be 4.04 eV in r²SCAN+rVV10.", "r²SCAN+rVV10": 4.22, "RPBE": 2.32, "rev-vdW-DF2": 3.43, "HSE06": 3.37}, {"member": "6.0 per nm²", "note": "Bonds cut: 2 Zn–O, 1 Zn–F and 2 Ga–F. It had 2 of its 2 ligands already.", "r²SCAN+rVV10": 3.65, "RPBE": 1.92, "rev-vdW-DF2": 2.93, "HSE06": 2.82}, {"member": "7.7 per nm²", "note": "Bonds cut: 1 Zn–O, 4 Zn–F and 1 Ga–F. It had 2 of its 2 ligands already.", "r²SCAN+rVV10": 3.87, "RPBE": 1.72, "rev-vdW-DF2": 2.92, "HSE06": 2.95}], "agreement": {"margin": 0.03, "all methods": {"on_each_member's_sign": {"agree": 5, "disagree": 0}, "on_each_pair's_order": {"agree": 8, "disagree": 1, "too_close_to_tell": 1}}, "RPBE against r²SCAN+rVV10": {"on_each_member's_sign": {"agree": 5, "disagree": 0}, "on_each_pair's_order": {"agree": 8, "disagree": 1, "too_close_to_tell": 1}, "mean_difference": -1.95, "mean_absolute_difference_as_percent_of_the_mean_size": 46.2, "mean_absolute_difference_in_changes_between_members_as_percent_of_their_mean_size": 36.3}, "rev-vdW-DF2 against r²SCAN+rVV10": {"on_each_member's_sign": {"agree": 5, "disagree": 0}, "on_each_pair's_order": {"agree": 8, "disagree": 0, "too_close_to_tell": 2}, "mean_difference": -0.824, "mean_absolute_difference_as_percent_of_the_mean_size": 19.6, "mean_absolute_difference_in_changes_between_members_as_percent_of_their_mean_size": 19.9}, "HSE06 against r²SCAN+rVV10": {"on_each_member's_sign": {"agree": 5, "disagree": 0}, "on_each_pair's_order": {"agree": 9, "disagree": 0, "too_close_to_tell": 1}, "mean_difference": -0.838, "mean_absolute_difference_as_percent_of_the_mean_size": 19.9, "mean_absolute_difference_in_changes_between_members_as_percent_of_their_mean_size": 12.7}}}, {"quantity": "the mean energy of O(surface) + 2 HF(g) → 2 F(surface) + H₂O(g), with the RPA, in eV", "methods_and_checks": ["r²SCAN+rVV10, as for the other mean energy. The RPA is exact exchange and the random-phase approximation's correlation on PBEsol's orbitals, in the DFT code, as single points without spin on the r²SCAN+rVV10 structures, and rSE adds renormalised single excitations. The slabs have one shifted k-point, or 2×2 where that needed a large correction, and 10 Å or more of vacuum, and the response a cutoff of 200 eV, with the DFT code's own corrections for the mesh and that cutoff. A 2×2 mesh moved three such energies by at most 2%, and six with large corrections by 1 to 22% (about 0.02 eV at most). 400 eV moved three on Si(100) by about 1%. These values haven't been checked against measurements."], "members": [{"member": "0.9 per nm²", "r²SCAN+rVV10": -2.19, "RPA": -1.8, "RPA+rSE": -2.13}, {"member": "1.7 per nm²", "r²SCAN+rVV10": -2.13, "RPA": -1.86, "RPA+rSE": -2.03}, {"member": "3.4 per nm²", "r²SCAN+rVV10": -2.07, "RPA": -1.81, "RPA+rSE": -2.03}, {"member": "6.0 per nm²", "r²SCAN+rVV10": -1.9, "RPA": -1.62, "RPA+rSE": -1.84}, {"member": "7.7 per nm²", "r²SCAN+rVV10": -1.81, "RPA": -1.54, "RPA+rSE": -1.75}], "agreement": {"margin": 0.03, "all methods": {"on_each_member's_sign": {"agree": 5, "disagree": 0}, "on_each_pair's_order": {"agree": 7, "disagree": 1, "too_close_to_tell": 2}}, "RPA against r²SCAN+rVV10": {"on_each_member's_sign": {"agree": 5, "disagree": 0}, "on_each_pair's_order": {"agree": 8, "disagree": 1, "too_close_to_tell": 1}, "mean_difference": 0.294, "mean_absolute_difference_as_percent_of_the_mean_size": 14.6, "mean_absolute_difference_in_changes_between_members_as_percent_of_their_mean_size": 27.3}, "RPA+rSE against r²SCAN+rVV10": {"on_each_member's_sign": {"agree": 5, "disagree": 0}, "on_each_pair's_order": {"agree": 9, "disagree": 0, "too_close_to_tell": 1}, "mean_difference": 0.064, "mean_absolute_difference_as_percent_of_the_mean_size": 3.2, "mean_absolute_difference_in_changes_between_members_as_percent_of_their_mean_size": 12.1}}}, {"quantity": "the energy to take off GaF₃(g), in eV", "methods_and_checks": ["r²SCAN+rVV10. Each value is one local removal from the lowest structure that a search found, with ligands from within 5 Å. What stays behind was only relaxed, so a value is an upper bound, and can jump by several eV between members with the atom that was within reach and how well its hole heals. All the methods share those structures, so their agreement doesn't make such a jump a trend in etching. None has been checked against a measurement. RPBE, rev-vdW-DF2 and HSE06 are single points on the r²SCAN+rVV10 structures and lattice, and of those only rev-vdW-DF2 has dispersion. The cell keeps the untreated lattice, so a modified layer can be strained. Energies have no zero-point, thermal or spin–orbit terms, and none is a barrier."], "members": [{"member": "1.7 per nm²", "note": "Bonds cut: 3 Ga–O, 2 In–F, 1 Zn–F and 1 Ga–F. It had 2 of its 3 ligands, and took 1 from other atoms.", "r²SCAN+rVV10": 5.24, "RPBE": 2.84, "rev-vdW-DF2": 4.24, "HSE06": 4.25}, {"member": "3.4 per nm²", "note": "Bonds cut: 3 Ga–O and 4 Zn–F. It had 1 of its 3 ligands, and took 2 from other atoms. With the rest in its lowest known form it would be 5.35 eV in r²SCAN+rVV10.", "r²SCAN+rVV10": 6.18, "RPBE": 4.34, "rev-vdW-DF2": 5.33, "HSE06": 5.57}, {"member": "6.0 per nm²", "note": "Bonds cut: 1 Ga–O, 1 Ga–F, 2 Zn–F and 1 In–F. It had 3 of its 3 ligands already.", "r²SCAN+rVV10": 4.63, "RPBE": 2.25, "rev-vdW-DF2": 3.67, "HSE06": 3.56}, {"member": "7.7 per nm²", "note": "Bonds cut: 1 Ga–O, 2 Ga–F, 1 Zn–F and 1 In–F. It had 3 of its 3 ligands already.", "r²SCAN+rVV10": 3.79, "RPBE": 1.32, "rev-vdW-DF2": 2.76, "HSE06": 2.69}], "agreement": {"margin": 0.03, "all methods": {"on_each_member's_sign": {"agree": 4, "disagree": 0}, "on_each_pair's_order": {"agree": 6, "disagree": 0}}, "RPBE against r²SCAN+rVV10": {"on_each_member's_sign": {"agree": 4, "disagree": 0}, "on_each_pair's_order": {"agree": 6, "disagree": 0}, "mean_difference": -2.27, "mean_absolute_difference_as_percent_of_the_mean_size": 45.8, "mean_absolute_difference_in_changes_between_members_as_percent_of_their_mean_size": 24.6}, "rev-vdW-DF2 against r²SCAN+rVV10": {"on_each_member's_sign": {"agree": 4, "disagree": 0}, "on_each_pair's_order": {"agree": 6, "disagree": 0}, "mean_difference": -0.96, "mean_absolute_difference_as_percent_of_the_mean_size": 19.4, "mean_absolute_difference_in_changes_between_members_as_percent_of_their_mean_size": 7.5}, "HSE06 against r²SCAN+rVV10": {"on_each_member's_sign": {"agree": 4, "disagree": 0}, "on_each_pair's_order": {"agree": 6, "disagree": 0}, "mean_difference": -0.942, "mean_absolute_difference_as_percent_of_the_mean_size": 19.0, "mean_absolute_difference_in_changes_between_members_as_percent_of_their_mean_size": 19.9}}}, {"quantity": "the energy to take off InF₃(g), in eV", "methods_and_checks": ["r²SCAN+rVV10. Each value is one local removal from the lowest structure that a search found, with ligands from within 5 Å. What stays behind was only relaxed, so a value is an upper bound, and can jump by several eV between members with the atom that was within reach and how well its hole heals. All the methods share those structures, so their agreement doesn't make such a jump a trend in etching. None has been checked against a measurement. RPBE, rev-vdW-DF2 and HSE06 are single points on the r²SCAN+rVV10 structures and lattice, and of those only rev-vdW-DF2 has dispersion. The cell keeps the untreated lattice, so a modified layer can be strained. Energies have no zero-point, thermal or spin–orbit terms, and none is a barrier."], "members": [{"member": "3.4 per nm²", "note": "Bonds cut: 3 In–O, 2 Ga–F and 1 Zn–F. It had 3 of its 3 ligands already.", "r²SCAN+rVV10": 5.17, "RPBE": 3.06, "rev-vdW-DF2": 4.31, "HSE06": 4.21}, {"member": "6.0 per nm²", "note": "Bonds cut: 2 In–O, 2 Ga–F and 1 Zn–F. It had 3 of its 3 ligands already.", "r²SCAN+rVV10": 5.58, "RPBE": 3.52, "rev-vdW-DF2": 4.68, "HSE06": 4.76}, {"member": "7.7 per nm²", "note": "Bonds cut: 2 In–O, 1 In–F, 2 Ga–F and 1 Zn–F. It had 3 of its 3 ligands already.", "r²SCAN+rVV10": 5.56, "RPBE": 3.23, "rev-vdW-DF2": 4.56, "HSE06": 4.56}], "agreement": {"margin": 0.03, "all methods": {"on_each_member's_sign": {"agree": 3, "disagree": 0}, "on_each_pair's_order": {"agree": 2, "disagree": 0, "too_close_to_tell": 1}}, "RPBE against r²SCAN+rVV10": {"on_each_member's_sign": {"agree": 3, "disagree": 0}, "on_each_pair's_order": {"agree": 2, "disagree": 0, "too_close_to_tell": 1}, "mean_difference": -2.17, "mean_absolute_difference_as_percent_of_the_mean_size": 39.9, "mean_absolute_difference_in_changes_between_members_as_percent_of_their_mean_size": 65.9}, "rev-vdW-DF2 against r²SCAN+rVV10": {"on_each_member's_sign": {"agree": 3, "disagree": 0}, "on_each_pair's_order": {"agree": 2, "disagree": 0, "too_close_to_tell": 1}, "mean_difference": -0.92, "mean_absolute_difference_as_percent_of_the_mean_size": 16.9, "mean_absolute_difference_in_changes_between_members_as_percent_of_their_mean_size": 34.1}, "HSE06 against r²SCAN+rVV10": {"on_each_member's_sign": {"agree": 3, "disagree": 0}, "on_each_pair's_order": {"agree": 2, "disagree": 0, "too_close_to_tell": 1}, "mean_difference": -0.927, "mean_absolute_difference_as_percent_of_the_mean_size": 17.0, "mean_absolute_difference_in_changes_between_members_as_percent_of_their_mean_size": 43.9}}}]}